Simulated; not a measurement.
{"formula": "Mn2Pt9Al", "space_group": "P4/mmm", "property": "plasma frequency and Fermi velocity", "method": {"name": "r²SCAN", "program": "The DFT code and BoltzTraP2 26.3.1", "known_error": "In our tests on 28 metals, its plasma frequencies missed the measured ones by 13% in the median and were mostly too high, most of all in the magnets Fe and FeSn, at 1.7 and 2.6 times the measured."}, "notes": ["BoltzTraP2 interpolated the bands from 1836 irreducible k-points. The sums over the Fermi surface are at 300 K, without spin–orbit coupling. The plasma frequency is Drude's, unscreened. All electrons are taken to have one mean free path λ, which isn't calculated. Correlations that make electrons heavier are left out.", "These are the figures of the magnetic order that is given, and can change much with that order.", "The remaining notes are on the crystal's structure and ground state.", "r²SCAN can give a metal moments that are too large, or that the real one lacks, and can choose the wrong order."], "structure": {"cell": {"a": 3.908, "c": 11.678}, "sites": [["Mn", "2g", 0, 0, 0.333], ["Pt", "1c", 0.5, 0.5, 0], ["Pt", "2e", 0, 0.5, 0.5], ["Pt", "2h", 0.5, 0.5, 0.3319], ["Pt", "4i", 0, 0.5, 0.1644], ["Al", "1a", 0, 0, 0]], "relaxed_in": "r²SCAN", "starting_structure": "a guess, made by putting other elements into a known structure and scaling its cell"}, "values": {"plasma_frequency_eV": 4.72, "rms_fermi_velocity_1e5_m_per_s": 4.1, "resistivity_times_mean_free_path_1e-16_ohm_m2": 9.96, "lowest_plasma_frequency_eV": 4.39, "highest_plasma_frequency_eV": 4.87, "resistivity_times_mean_free_path_along_best_axis_1e-16_ohm_m2": 9.37, "resistivity_times_mean_free_path_along_worst_axis_1e-16_ohm_m2": 11.4, "spin_polarisation_of_current_percent": 11}, "ground_state": {"method": "r²SCAN", "program": "dft", "energy_above_hull_meV_per_atom": 8, "magnetic_order": "ferromagnetic"}, "notes_on_the_results": {"notes": ["The plasma frequency is 4.87 eV in the ab plane and 4.39 along c, with a root mean square of 4.72.", "The resistivity times λ is 9.37 × 10⁻¹⁶ Ω m² in the ab plane and 11.4 along c, with a harmonic mean of 9.96.", "The mean plasma frequency is 3.52 eV for the majority spin and 3.15 eV for the minority spin, which add in squares. In these sums the two spins have 0.43 and 0.32 states per eV and atom, with root-mean-square velocities of 4.04 and 4.17 × 10⁵ m/s. With one relaxation time, the current's spin polarisation is 11%, in favour of the majority spin."]}, "run_times": {"this_property": ["r²SCAN single point with band energies, 15 runs (12 atoms, 648 k-points, spin-polarised): from 25 s (bands at 56 k-points) to 90 s (bands at 367 k-points) on 16 vCPUs, summing to 11 min.", "BoltzTraP2, band interpolation and Boltzmann transport, 5 runs (12 atoms, 20 bands): from 7 s (56 irreducible k-points) to 40 s (1,836 irreducible k-points) on 4 vCPUs (AMD EPYC), summing to 87 s.", "Together these used 3.0 vCPU-hours."]}}